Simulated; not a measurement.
{"series": "Adsorption of compounds of W on bare rutile TiO₂(110)", "what_changes": "the ligands", "about": "These values are gathered from the members' own records, and the series may have further members that aren't given here. A pair of members is compared in the methods that have both. The methods disagree on it if two put it in opposite orders, each by more than any stated margin, and it's otherwise too close to tell if one is within that margin. Signs are counted likewise. A percentage is null where the mean size is within the margin. Agreement between methods doesn't show that they're right.", "quantities": [{"quantity": "adsorption energy, in eV", "methods_and_checks": ["Plane-wave PAW DFT, with one adsorbate in a periodic slab's cell. A learned potential proposed the poses, r²SCAN+rVV10 relaxed the best, and the other functionals took its lowest structure, which they relaxed again on metals and left as it was elsewhere, so another form may be lower in them. Each value is for the lowest structure found in which the adsorbate stays whole, counted from the clean slab and the free adsorbate, and is negative for binding. A member that reacted in every start, or in effect in its lowest structure, is missing. Reactions weren't searched for and no barrier was calculated, so a member with no remark on a lower product may be only metastable too. Members can also differ in their cell, as each one's coverage shows, and unlike surfaces in their slab's thickness and in how fully they're ended."], "members": [{"member": "WCl5", "note": "0.9 per nm²; W bonded to the surface's O at 1.90 Å; the search also met a lower product of a reaction, at -3.26 eV in r²SCAN+rVV10; its class is unchecked against measurements; its own record has a doubt", "r²SCAN+rVV10": -1.31, "rev-vdW-DF2": -1.29, "RPBE-D3": -1.32, "HSE06-D3": -1.27}, {"member": "W(CO)6", "note": "0.9 per nm²; O bonded to the surface's Ti at 2.53 Å; its class is unchecked against measurements", "r²SCAN+rVV10": -0.91, "rev-vdW-DF2": -0.66, "RPBE-D3": -0.67, "HSE06-D3": -1.09, "ωB97M-V": -0.96}, {"member": "W(NtBu)2(NMe2)2", "note": "0.7 per nm²; N bonded to the surface's Ti at 2.06 Å, with 1 W–N bond much stretched; the search also met a lower product of a reaction, at -2.78 eV in r²SCAN+rVV10; its class is unchecked against measurements; its own record has a doubt", "r²SCAN+rVV10": -1.92, "rev-vdW-DF2": -1.51, "RPBE-D3": -1.8, "HSE06-D3": -2.22, "ωB97M-V": -2.03}], "agreement": {"margin": 0.05, "all methods": {"on_each_member's_sign": {"agree": 3, "disagree": 0}, "on_each_pair's_order": {"agree": 3, "disagree": 0}}, "rev-vdW-DF2 against r²SCAN+rVV10": {"on_each_member's_sign": {"agree": 3, "disagree": 0}, "on_each_pair's_order": {"agree": 3, "disagree": 0}, "mean_difference": 0.227, "mean_absolute_difference_as_percent_of_the_mean_size": 16.4, "mean_absolute_difference_in_changes_between_members_as_percent_of_their_mean_size": 38.6}, "RPBE-D3 against r²SCAN+rVV10": {"on_each_member's_sign": {"agree": 3, "disagree": 0}, "on_each_pair's_order": {"agree": 3, "disagree": 0}, "mean_difference": 0.117, "mean_absolute_difference_as_percent_of_the_mean_size": 8.9, "mean_absolute_difference_in_changes_between_members_as_percent_of_their_mean_size": 24.8}, "HSE06-D3 against r²SCAN+rVV10": {"on_each_member's_sign": {"agree": 3, "disagree": 0}, "on_each_pair's_order": {"agree": 3, "disagree": 0}, "mean_difference": -0.147, "mean_absolute_difference_as_percent_of_the_mean_size": 12.6, "mean_absolute_difference_in_changes_between_members_as_percent_of_their_mean_size": 33.7}, "ωB97M-V against r²SCAN+rVV10": {"on_each_member's_sign": {"agree": 2, "disagree": 0}, "on_each_pair's_order": {"agree": 1, "disagree": 0}, "mean_difference": -0.08, "mean_absolute_difference_as_percent_of_the_mean_size": 5.7, "mean_absolute_difference_in_changes_between_members_as_percent_of_their_mean_size": 5.9}}}]}